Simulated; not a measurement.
{"formula": "Ag4ZnPd3O8", "space_group": "C2/m", "property": "plasma frequency and Fermi velocity", "method": {"name": "r²SCAN", "program": "The DFT code and BoltzTraP2 26.3.1", "known_error": "In our tests on 28 metals, its plasma frequencies missed the measured ones by 13% in the median and were mostly too high, most of all in the magnets Fe and FeSn, at 1.7 and 2.6 times the measured."}, "notes": ["BoltzTraP2 interpolated the bands from 262 irreducible k-points. The sums over the Fermi surface are at 300 K, without spin–orbit coupling. The plasma frequency is Drude's, unscreened. All electrons are taken to have one mean free path λ, which isn't calculated. Correlations that make electrons heavier are left out.", "These are the figures of the magnetic order that is given, and can change much with that order.", "The remaining notes are on the crystal's structure and ground state.", "Without a U, r²SCAN can turn an insulating oxide or halide with moments into a metal.", "r²SCAN can give a metal moments that are too large, or that the real one lacks, and can choose the wrong order."], "caution": "The crystal's structure or ground state is in some doubt; see the notes after the results.", "structure": {"cell": {"a": 10.869, "b": 6.168, "c": 7.176, "beta": 119.62}, "sites": [["Ag", "2a", 0, 0, 0], ["Ag", "2b", 0, 0.5, 0], ["Ag", "4e", 0.25, 0.25, 0], ["Zn", "2c", 0, 0, 0.5], ["Pd", "2d", 0, 0.5, 0.5], ["Pd", "4f", 0.25, 0.25, 0.5], ["O", "4i", 0.1158, 0, 0.334], ["O", "4i", 0.375, 0, 0.6736], ["O", "8j", 0.14, 0.2572, 0.6613]], "relaxed_in": "r²SCAN", "starting_structure": "a guess, made by putting other elements into another crystal's structure, and relaxing or resizing it with learned potentials"}, "values": {"plasma_frequency_eV": 1.94, "rms_fermi_velocity_1e5_m_per_s": 2.65, "resistivity_times_mean_free_path_1e-16_ohm_m2": 36.7, "lowest_plasma_frequency_eV": 1.62, "highest_plasma_frequency_eV": 2.19, "resistivity_times_mean_free_path_along_best_axis_1e-16_ohm_m2": 29.2, "resistivity_times_mean_free_path_along_worst_axis_1e-16_ohm_m2": 53.5, "spin_polarisation_of_current_percent": -19}, "ground_state": {"method": "r²SCAN", "program": "dft", "energy_above_hull_meV_per_atom": 11, "magnetic_order": "ferromagnetic", "kind_of_order_is_decided_in_this_method": false}, "notes_on_the_results": {"notes": ["The plasma frequency is 2.19 eV along b, 1.96 at 18° from [101] and 1.62 at 8° from [10−1], with a root mean square of 1.94.", "The resistivity times λ is 29.2 × 10⁻¹⁶ Ω m² along b, 34.8 at 22° from [101] and 53.5 at 4° from [10−1], with a harmonic mean of 36.7.", "The mean plasma frequency is 1.24 eV for the majority spin and 1.50 eV for the minority spin, which add in squares. In these sums the two spins have 0.14 and 0.13 states per eV and atom, with root-mean-square velocities of 2.35 and 2.93 × 10⁵ m/s. With one relaxation time, the current's spin polarisation is 19%, in favour of the minority spin.", "The remaining notes are on the crystal's structure and ground state.", "The crystal's relaxation began in space group R-3m with 16 atoms in the primitive cell, and didn't keep that symmetry.", "The magnetic order is undecided, since the orders that were compared may have ended in different structures or states."]}, "run_times": {"this_property": ["r²SCAN single point with band energies, 3 runs (16 atoms, 1,350 k-points, spin-polarised): from 87 s (bands at 114 k-points) to 2.0 min (bands at 320 k-points) on 16 vCPUs (AMD EPYC), summing to 5.1 min.", "BoltzTraP2, band interpolation and Boltzmann transport, 2 runs (16 atoms, 8 bands): 3 s (114 irreducible k-points) and 3 s (262 irreducible k-points) on 4 vCPUs (Intel Xeon).", "Together these used 83 vCPU-minutes."]}}